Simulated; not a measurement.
{"property": "nucleation of a metal on a surface: a small cluster, flat against heaped", "metal": "Zn", "atoms": 6, "substrate": "monolayer MoSe₂", "series": ["Zn clusters on monolayer MoSe₂, by the number of atoms", "Clusters of 6 atoms on monolayer MoSe₂, by the metal", "Clusters of 6 Zn atoms, by the substrate"], "slab": "It's one free-standing layer. Its cell has 48 atoms.", "method": "Plane-wave PAW DFT, with a dipole correction, a 2×2 k-mesh and 0.03 eV of Gaussian smearing, from which the energies are extrapolated to none. r²SCAN+rVV10 (cutoff 450 eV) chose the structures. PBEsol (420 eV) and rev-vdW-DF2 (420 eV) relaxed those again wherever they give a value, with no wider search. Each of these has its own lattice constant. HSE06+D3(BJ) (420 eV) gives single points on r²SCAN+rVV10's structures. In the DFT code each final energy had a search for lower electronic states with collinear spins, which doesn't try every magnetic order. There is no spin–orbit, zero-point or thermal term, and no vibrations were calculated. The free atom is in each method's lowest state, which needn't be the real atom's.", "search": "The learned potentials PET-MAD-S v1.6.0 and PET-OMat-S v1.0.0 (with D3) and a third one relaxed 490 random, grown and altered starts, and any that split or came within 4.3 Å of its periodic image was dropped. r²SCAN+rVV10 at 450 eV on a 1×1 k-mesh shifted off Γ began to relax 21 of their low structures, and went on with 7, of which 3 had the full settings. A potential also chose some of the relaxations' steps, but every structure here ends on DFT's own forces (at most 0.06 eV/Å, or 0.08 in the other relaxed methods).", "definitions": "A cluster is heaped if an atom sits on top of others, or stands over 1.2 Å above one and clearly further from the slab, so an upright one counts. Any other is called flat, and can be tilted, puckered or even three-dimensional. Either may be a saddle. One under which a bond of the slab has parted counts apart, as reacted. Reactions, alloying and defects weren't searched for. But for their difference, the energies are of the lower of flat and heaped, and a positive binding is a gain.", "known_errors": "This method missed our own marks against measurements. In r²SCAN+rVV10, dimers' binding on metals had a median error of 47% (0.09 eV; always guessing the measured median gives 34%), too strong in 6 of 14, with the right sign in 10 of 11 changes over 0.1 eV. Lone atoms' binding, nearly all on metals, had a median error of 26% (0.53 eV; always guessing the measured median gives 15%), too strong in 21 of 26, with the right sign in 48 of 62 changes over 0.1 eV. Whether the flat cluster of six is the lower gave the observed wetting in 50 of 59 pairs, and wrongly said 'wets' in 9 and 'does not wet' in 0, while guessing that metals alone are wetted gets 50. No nitride, silica or passivated face was among these. A search of twice the effort from another seed, on 25 random pairs of this sort, ended over 0.1 eV lower for 8 of 129 structures and as much higher for 1 (by at most 1.2 eV, or 11% of that one's binding against free atoms). It found 6 forms that the first hadn't, and missed 3. With a denser mesh (and a metal one layer thicker) or a wider sheet, the binding per atom of 12 clusters of four against free atoms moved by at most 0.09 eV (2%). Heaped less flat moved by at most 0.11 eV (10% of its mean size), but for one case whose new search missed the lowest heap, by 2.0 eV.", "doubts": ["Some of these results are doubtful; see the notes after them."], "energies_eV": {"heaped less flat, for the whole cluster (positive if flat is lower)": {"r²SCAN+rVV10": 0.28, "PBEsol": 0.27, "rev-vdW-DF2": 0.24, "HSE06+D3(BJ)": 0.45}, "binding per atom, against lone adatoms": {"r²SCAN+rVV10": 0.42, "PBEsol": 0.42, "rev-vdW-DF2": 0.21, "HSE06+D3(BJ)": 0.18}, "binding of the last atom, against a lone adatom": {"r²SCAN+rVV10": 0.77, "PBEsol": 0.74, "rev-vdW-DF2": 0.45}, "energy per atom over the bulk metal": {"r²SCAN+rVV10": 1.07, "PBEsol": 0.99, "rev-vdW-DF2": 0.73}, "binding per atom, against free atoms": {"r²SCAN+rVV10": 0.62, "PBEsol": 0.6, "rev-vdW-DF2": 0.37, "HSE06+D3(BJ)": 0.62}, "binding against two clusters, of 4 and 2 atoms": {"r²SCAN+rVV10": 1.02, "PBEsol": 0.96, "rev-vdW-DF2": 0.61, "HSE06+D3(BJ)": 0.89}, "binding against two clusters, of 3 and 3 atoms": {"r²SCAN+rVV10": 0.9, "PBEsol": 0.82, "rev-vdW-DF2": 0.51}}, "agreement_on_the_sign": {"heaped less flat, for the whole cluster (positive if flat is lower)": "all 4 methods agree", "binding per atom, against lone adatoms": "all 4 methods agree"}, "structures_in_r²SCAN+rVV10": {"surface_cell_ang": [[13.22, 0.0], [6.61, 11.44]], "flat": {"shape": "planar", "raised_atoms": 0, "distances_between_neighbours_ang": [2.53, 2.53, 2.54, 2.54, 2.54, 2.55, 2.86, 2.86, 2.89], "each_atom's_nearest_in_the_slab_ang": ["Se 3.10, Se 3.11, Se 3.32", "Se 3.10, Se 3.10, Se 3.31", "Se 2.99", "Se 3.03", "Se 3.10, Se 3.12, Se 3.31", "Se 3.03"], "heights_over_the_clean_slab's_highest_atom_but_H_ang": [2.53, 2.52, 2.78, 2.83, 2.53, 2.84], "largest_move_of_a_slab_atom_but_H_ang": 0.06, "bader_charge_e": 0.48, "atoms'_Hirshfeld_moments_muB": [0.0, 0.0, 0.0, 0.0, 0.0, 0.0], "moment_of_the_cell_muB": 0.0, "highest_filled_and_lowest_empty_level_on_the_mesh_from_the_vacuum_eV": [-5.04, -3.81], "binding_within_the_cluster_lifted_off_and_frozen_eV": 1.72, "binding_of_that_frozen_cluster_to_the_slab_eV": 2.0, "distance_to_its_periodic_image_ang": 8.2, "atoms_from_its_middle_ang": ["Zn 0.00 1.64 -0.14", "Zn -1.45 -0.83 -0.15", "Zn 2.51 1.46 0.11", "Zn -2.51 1.46 0.16", "Zn 1.44 -0.83 -0.14", "Zn 0.01 -2.89 0.17"], "nearest_slab_atoms_ang": ["Se 1.62 0.93 -2.69", "Se -1.64 0.93 -2.69", "Se -0.01 -1.89 -2.69", "Se 3.28 -1.91 -2.66", "Se -3.31 -1.91 -2.66", "Se -0.01 3.80 -2.66"]}, "heaped": {"shape": "three-dimensional", "raised_atoms": 1, "distances_between_neighbours_ang": [2.52, 2.53, 2.56, 2.58, 2.59, 2.6, 2.6, 2.62, 2.84], "each_atom's_nearest_in_the_slab_ang": ["Se 2.90", "Se 2.99", "Se 5.16", "Se 3.10, Se 3.13", "Se 3.51", "Se 2.90, Se 3.12"], "heights_over_the_clean_slab's_highest_atom_but_H_ang": [2.71, 2.73, 4.9, 2.61, 3.37, 2.45], "largest_move_of_a_slab_atom_but_H_ang": 0.03, "bader_charge_e": 0.4, "atoms'_Hirshfeld_moments_muB": [0.0, 0.0, 0.0, 0.0, 0.0, 0.0], "moment_of_the_cell_muB": 0.0, "highest_filled_and_lowest_empty_level_on_the_mesh_from_the_vacuum_eV": [-4.86, -3.9], "binding_within_the_cluster_lifted_off_and_frozen_eV": 2.16, "binding_of_that_frozen_cluster_to_the_slab_eV": 1.28, "distance_to_its_periodic_image_ang": 8.3, "atoms_from_its_middle_ang": ["Zn -0.26 -1.23 -0.42", "Zn -1.43 1.92 -0.40", "Zn 1.06 -0.83 1.77", "Zn 2.29 -0.83 -0.52", "Zn 1.01 1.22 0.24", "Zn -2.66 -0.26 -0.68"], "nearest_slab_atoms_ang": ["Se 0.14 -2.15 -3.13", "Se -1.47 0.72 -3.14", "Se 1.81 0.74 -3.15", "Se -3.14 -2.14 -3.12", "Se 3.46 -2.14 -3.11", "Se -4.78 0.71 -3.11"]}}, "states_in_HSE06+D3(BJ)": {"flat": {"moment_of_the_cell_muB": 0.0, "highest_filled_and_lowest_empty_level_on_the_mesh_from_the_vacuum_eV": [-4.98, -3.51]}, "heaped": {"moment_of_the_cell_muB": 0.0, "highest_filled_and_lowest_empty_level_on_the_mesh_from_the_vacuum_eV": [-4.78, -3.62]}, "clean slab": {"band_edges_from_the_vacuum_on_a_3x3_mesh_through_Gamma_eV": [-5.72, -3.81]}, "D3's_part_of_heaped_less_flat_which_can_jump_with_coordination_eV": 0.27}, "lone_adatom": {"binding_against_the_free_atom_eV": {"r²SCAN+rVV10": 0.2, "PBEsol": 0.17, "rev-vdW-DF2": 0.16, "HSE06+D3(BJ)": 0.44}, "in_r²SCAN+rVV10": {"each_atom's_nearest_in_the_slab_ang": ["Se 3.36"], "heights_over_the_clean_slab's_highest_atom_but_H_ang": [2.77], "largest_move_of_a_slab_atom_but_H_ang": 0.02, "bader_charge_e": 0.07, "atoms'_Hirshfeld_moments_muB": [0.0], "moment_of_the_cell_muB": 0.0, "highest_filled_and_lowest_empty_level_on_the_mesh_from_the_vacuum_eV": [-5.65, -3.9]}}, "free_atom's_unpaired_electrons": {"r²SCAN+rVV10": 0.0, "PBEsol": 0.0, "rev-vdW-DF2": 0.0, "HSE06+D3(BJ)": 0.0}, "bulk_metal_cohesive_energy_eV": {"r²SCAN+rVV10": 1.69, "PBEsol": 1.58, "rev-vdW-DF2": 1.1}, "clean_slab_in_r²SCAN+rVV10": {"band_edges_from_the_vacuum_on_a_3x3_mesh_through_Gamma_eV": [-5.58, -4.01]}, "other_runs": "Those of the lone adatom, the clean slab and the other references are in this pair's record of two atoms, and each smaller cluster's in its own.", "notes_on_the_results": {"doubts": ["With 5 and 6 Zn a learned potential gave a lower structure that came too near its periodic image, such as an endless chain, so a larger cell may hold a lower and longer shape."]}, "run_times": ["relaxations with a learned potential, and not DFT, 5 runs (54 atoms): 1 to 22 s each on one shared H100.", "search for a cluster's structures on the learned potential PET-MAD-S v1.6.0 (54 atoms): 219 s on 8 vCPUs (Intel Xeon).", "search for a cluster's structures on the learned potential PET-OMat-S v1.0.0 (54 atoms): 115 s on 8 vCPUs (Intel Xeon).", "r²SCAN+rVV10 points of a first look at a cluster, in the DFT code, 8 runs (54 atoms): 11 to 13 s each on one H100.", "r²SCAN+rVV10 points of a first look at a cluster (first steps chosen on PET-MAD-S v1.6.0, corrected to them), in the DFT code, 5 runs (54 atoms): 18 to 21 s each on one H100.", "r²SCAN+rVV10 points of a first look at a cluster (first steps chosen on PET-OMat-S v1.0.0, corrected to them), in the DFT code, 8 runs (54 atoms): 17 to 28 s each on one H100.", "r²SCAN+rVV10 points that relax a cluster, in the DFT code, 6 runs (54 atoms): 10 to 18 s each on one H100.", "r²SCAN+rVV10 points that relax a cluster (first steps chosen on PET-OMat-S v1.0.0, corrected to them), in the DFT code (54 atoms): 33 s on one H100.", "r²SCAN+rVV10 points that relax a cluster, with the search for lower states, in the DFT code, 2 runs (54 atoms): 24 to 35 s each on one H100.", "r²SCAN+rVV10 points that relax a cluster, with the search for lower states (first steps chosen on PET-OMat-S v1.0.0, corrected to them), in the DFT code (54 atoms): 33 s on one H100.", "PBEsol points that relax a cluster, with the search for lower states, in the DFT code, 2 runs (54 atoms): 16 to 19 s each on one H100.", "rev-vdW-DF2 points that relax a cluster, with the search for lower states, in the DFT code, 2 runs (54 atoms): 23 to 24 s each on one H100.", "HSE06+D3(BJ) single point of a cluster on its slab, with the search for lower states, in the DFT code, 2 runs (54 atoms): 47 to 54 s each on one H100.", "r²SCAN+rVV10 single points of a cluster lifted off its slab, with the search for lower states, in the DFT code, 2 runs (6 atoms): 10 to 11 s each on one H100."]}